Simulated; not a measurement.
{"material": "Fm-3m TiC(100) on F-43m CdTe(100)", "family": "metals on semiconductors and insulators", "design": {"substrate": "CdTe", "film": "TiC", "fit": 1}, "method": "One abrupt interface between two stoichiometric slabs in vacuum, at 0 K, with the film strained to the substrate. Indices are on the axes of each space group's standard setting. Each crystal was relaxed beforehand in r²SCAN+rVV10 in VASP. The learned potential PET-MAD ranked its faces and endings, and with D3 chose the arrangement, and but for magnetic metals and some other magnets set the film's thinning and inner displacements and each slab's far face, which DFT holds as they are. r²SCAN+rVV10 in our DFT code (PAW, 480 eV, dipole correction) relaxed up to 6 Å on each side of the interface, and the same atoms of each slab alone, for up to three pairs of endings. The values are those of the pair with the highest work of separation less the cost of its two cuts, which is the potential's less what the bare slabs gain in DFT. Band edges are those of the unstrained bulk crystals in HSE06, plus any spin–orbit shift from r²SCAN in VASP, lined up by the atoms' potentials in each slab's middle, and followed to the interface along any field there.", "check_against_measurements": {"summary": "The barriers were compared with published measurements on 249 pairs, whatever face was measured and with a pair's two barriers related by its measured gap, and were 0.45 eV off for electrons and 0.53 for holes (root mean square), with the largest misses on wide gaps. Their differences between two substrates under one metal beat predicting none, though for electrons only narrowly without the gaps of over 5 eV, but those between two metals on one substrate didn't: they were 0.44 eV off against 0.38, though 70% of those measured at 0.2 eV or more had the right sign. The works were compared with those of 62 pairs, mostly from liquid drops on ceramics or glass and then raised by 28% (the median by which the solid metals' calculated surface energies exceed their liquids' measured surface tensions), and were 0.76 J/m² too high on average, most of all on nitrides, SiC and diamond, and their differences were worse than predicting none (1.04 against 0.54 J/m²). The dipole is unchecked. Where two metals' barriers were calculated to differ by 0.65 eV or more, the measured difference was typically a third of that, so a ranking of metals is the calculation's, and may not hold in real contacts. The 25 electron barriers that were calculated at 0.6 eV or less, with 1.5 eV or more for holes, were 0.5 eV too low on average. About a fifth of the library was added after this comparison: most of its magnets, ordered alloys and semimetals, every crystal of over 24 atoms, and those with Pr, Nd or a noble gas. Eleven electron barriers with those metals, seven of them Cr's, were then 0.77 eV off, or 0.43 without Cr on BN, which was 2.2 eV too low. Three more were stopped unfinished.", "properties": {"electron barrier": {"bar": "missed, with an error in a change of substrate of 0.63 eV, against a bar of 0.40 and 1.31 for predicting no change", "least_change_taken_as_resolved": "0.65 eV"}, "hole barrier": {"bar": "missed, with an error in a change of substrate of 0.80 eV, against a bar of 0.40 and 1.71 for predicting no change", "least_change_taken_as_resolved": "0.8 eV"}}, "failed": {"a barrier's change between two metals on one substrate": "an error of 0.44 eV, against a bar of 0.40 and 0.38 for predicting no change", "work of separation": "an error in a change of 1.04 J/m², against a bar of 0.45 and 0.54 for predicting no change"}}, "warnings": ["Nothing tests how far the two crystals would react in time, or whether this interface could be grown. Other faces, endings or oxygen contents can give very different values."], "caution": "Some of these results are doubtful; see the notes after them.", "substrate": {"formula": "CdTe", "space_group": "F-43m", "lattice_lengths_A": [6.527, 6.527, 6.527], "face": "(100)", "cells_in_the_ending": 2, "outer_planes_before_relaxing": "Cd, Te₂ at 1.6 Å", "on_the_relaxed_bare_face": "each element's outermost atom lies at a depth of 0.0 Å for Cd and 0.0 Å for Te", "hse06_gap_eV": 1.29, "r2scan_rvv10_gap_without_spin_orbit_coupling_eV": 1.17, "spin_orbit_coupling_included": true, "bare_ionisation_energy_eV": 5.28, "bare_electron_affinity_eV": 3.99}, "film": {"formula": "TiC", "space_group": "Fm-3m", "lattice_lengths_A": [4.326, 4.326, 4.326], "face": "(100)", "cells_in_the_ending": 1, "outer_planes_before_relaxing": "TiC, TiC at 2.2 Å", "on_the_relaxed_bare_face": "each element's outermost atom lies at a depth of 0.0 Å for C and 0.1 Å for Ti", "note": "The lattice lengths are the unstrained crystal's, and the bare levels the strained film's.", "bare_work_function_eV": 4.58}, "fit": "9 cells of TiC(100) on 4 of CdTe(100), with [01-1] along [01-1], in 85.2 Å² and 164 atoms; the film is strained by +0.6% and +0.6% in the plane and −0.1% along its normal", "values": {"electron_barrier_eV": 1.0, "hole_barrier_eV": 0.29, "work_of_separation_J_per_m2": 0.53, "shortest_distance_across_A": 2.39, "interface_dipole_eV": -0.41}, "standard_errors": {}, "definitions": {"electron_barrier_eV": "The substrate's conduction edge less the Fermi level.", "hole_barrier_eV": "The Fermi level less the substrate's valence edge.", "work_of_separation_J_per_m2": "The energy to part the interface into two relaxed slabs, with the film still strained.", "shortest_distance_across_A": "The shortest distance between an atom of the substrate and one of the film.", "interface_dipole_eV": "How far joining raises the film's levels against the substrate's, from where a common vacuum level puts them."}, "search": ["the learned potential PET-MAD, with D3's dispersion, relaxed 32 placings of 2 pairs of endings, and has a work of separation of 0.61 J/m² for this one", "CdTe(100) is made neutral by a partly filled outer plane, and ends, before relaxing and in 2 cells of its face, in Cd, Te₂ at 1.6 Å", "TiC ends, before relaxing and in one cell of its face, in TiC, TiC at 2.2 Å"], "other_endings": ["in the same DFT with CdTe ending in Te, Cd₂ at 1.6 Å, which ranks 0.07 J/m² behind: electron barrier 0.49 eV, hole barrier 0.80 eV, dipole −0.87 eV and work of separation 0.70 J/m², with a bare ionisation energy of 6.25 eV for CdTe and C–Te nearest across (its joined cell's furthest atom, of Te, moved 3.71 Å; less sure, for a rearranged joined cell)"], "bonding": "shortest distance across 2.39 Å (C–Cd, the film's atom first); contacts within 1.17 times their covalent radii and 0.7 Å of both atoms' shortest: C–Cd 2.3 per nm² at 2.39 Å, Ti–Cd 2.3 per nm² at 2.94 Å, Ti–Te 2.3 per nm² at 3.35–3.36 Å", "structure": {"cell_A": [[0.0, 9.23, 0.0], [-9.23, 0.0, 0.0], [0.0, 0.0, 48.0]], "symbols": "Cd Te Te Cd Cd Te Te Cd Cd Te Te Cd Cd Te Te Cd Cd Te Te Cd Cd Te Te Cd Cd Te Te Cd Cd Te Te Cd Cd Te Te Cd Cd Te Te Cd Cd Te Te Cd Cd Te Te Cd Cd Te Te Cd Cd Te Te Cd Ti C Ti C Ti C Ti C Ti C Ti C Ti C Ti C Ti C Ti C Ti C Ti C Ti C Ti C Ti C Ti C Ti C Ti C Ti C Ti C Ti C Ti C Ti C Ti C Ti C Ti C Ti C Ti C Ti C Ti C Ti C Ti C Ti C Ti C Ti C Ti C Ti C Ti C Ti C Ti C Ti C Ti C Ti C Ti C Ti C Ti C Ti C Ti C Ti C Ti C Ti C Ti C Ti C Ti C", "substrate_atoms": 56, "positions_from_the_learned_potential_A": [[-6.93, 2.3, 7.22], [-0.32, 2.31, 7.25], [-8.91, 6.92, 7.25], [-4.61, 4.62, 8.93], [-9.23, 4.62, 8.93], [-6.92, 4.6, 10.58], [-2.31, 4.63, 10.58], [-2.31, 6.92, 12.21], [-2.31, 2.31, 12.21], [0.0, 2.31, 13.84], [-0.0, 6.92, 13.84], [-0.0, 0.0, 15.47], [0.0, 4.62, 15.47], [-6.92, 4.62, 17.1], [-2.31, 4.62, 17.1], [-2.31, 6.92, 18.73], [-2.31, 2.31, 18.73], [-0.0, 2.31, 20.36], [-0.0, 6.92, 20.36], [-0.0, 0.0, 22.0], [0.0, 4.62, 22.0], [-6.93, 4.62, 23.57], [-2.3, 4.58, 23.66], [-6.91, 2.32, 25.17], [-6.91, 6.93, 25.18], [-9.1, 2.34, 26.95], [-9.15, 7.5, 26.79], [-0.34, 4.97, 27.66], [-2.31, 6.92, 7.22], [-4.94, 6.93, 7.25], [-4.3, 2.31, 7.25], [-9.23, 0.0, 8.93], [-4.62, 0.0, 8.93], [-2.31, 9.22, 10.58], [-6.92, 0.01, 10.58], [-6.92, 2.31, 12.21], [-6.92, 6.92, 12.21], [-4.62, 6.92, 13.84], [-4.62, 2.31, 13.84], [-4.62, 4.62, 15.47], [-4.62, 0.0, 15.47], [-2.31, 0.0, 17.1], [-6.92, 0.0, 17.1], [-6.92, 2.31, 18.73], [-6.92, 6.92, 18.73], [-4.62, 6.92, 20.36], [-4.62, 2.31, 20.36], [-4.62, 4.62, 22.0], [-4.62, 0.0, 22.0], [-2.32, 0.05, 23.66], [-6.92, 0.01, 23.57], [-2.3, 6.93, 25.26], [-2.29, 2.32, 25.42], [-4.68, 6.39, 26.81], [-4.72, 2.31, 26.95], [-4.25, 8.92, 27.67], [-3.8, 8.52, 40.68], [-5.34, 6.98, 40.78], [-5.34, 6.98, 38.6], [-3.8, 8.52, 38.62], [-3.8, 8.52, 36.46], [-5.34, 6.98, 36.47], [-5.34, 6.99, 34.3], [-3.81, 8.52, 34.3], [-3.82, 8.52, 32.15], [-5.34, 6.99, 32.11], [-5.35, 6.96, 30.0], [-3.79, 8.54, 29.94], [-3.8, 2.37, 40.68], [-5.34, 0.83, 40.78], [-5.34, 0.83, 38.6], [-3.8, 2.37, 38.62], [-3.8, 2.37, 36.46], [-5.34, 0.83, 36.47], [-5.34, 0.83, 34.31], [-3.81, 2.37, 34.31], [-3.81, 2.37, 32.19], [-5.35, 0.82, 32.15], [-5.37, 0.87, 30.1], [-3.78, 2.37, 30.08], [-3.8, 5.44, 40.68], [-5.34, 3.9, 40.78], [-5.34, 3.91, 38.6], [-3.8, 5.44, 38.62], [-3.8, 5.45, 36.46], [-5.34, 3.9, 36.47], [-5.34, 3.91, 34.31], [-3.8, 5.45, 34.3], [-3.81, 5.45, 32.16], [-5.34, 3.91, 32.15], [-5.32, 3.9, 30.06], [-3.79, 5.42, 30.02], [-0.73, 8.52, 40.68], [-2.26, 6.98, 40.78], [-2.26, 6.98, 38.6], [-0.73, 8.52, 38.62], [-0.72, 8.52, 36.46], [-2.26, 6.98, 36.47], [-2.26, 6.98, 34.31], [-0.72, 8.52, 34.3], [-0.72, 8.52, 32.16], [-2.26, 6.98, 32.13], [-2.26, 6.98, 30.07], [-0.74, 8.54, 30.02], [-0.73, 2.37, 40.68], [-2.26, 0.83, 40.78], [-2.26, 0.83, 38.6], [-0.73, 2.37, 38.62], [-0.72, 2.37, 36.46], [-2.26, 0.83, 36.47], [-2.26, 0.82, 34.32], [-0.72, 2.37, 34.31], [-0.72, 2.36, 32.2], [-2.27, 0.82, 32.18], [-2.25, 0.85, 30.14], [-0.75, 2.36, 30.09], [-0.73, 5.44, 40.68], [-2.26, 3.9, 40.78], [-2.26, 3.91, 38.6], [-0.73, 5.44, 38.62], [-0.72, 5.45, 36.46], [-2.26, 3.9, 36.47], [-2.26, 3.91, 34.32], [-0.72, 5.45, 34.3], [-0.71, 5.45, 32.16], [-2.26, 3.91, 32.18], [-2.28, 3.88, 30.14], [-0.73, 5.42, 29.94], [-6.88, 8.52, 40.68], [-8.42, 6.98, 40.78], [-8.42, 6.98, 38.6], [-6.88, 8.52, 38.62], [-6.88, 8.52, 36.46], [-8.42, 6.98, 36.47], [-8.41, 6.98, 34.3], [-6.88, 8.52, 34.3], [-6.88, 8.51, 32.14], [-8.42, 6.98, 32.11], [-8.41, 7.0, 29.99], [-6.88, 8.53, 29.96], [-6.88, 2.37, 40.68], [-8.42, 0.83, 40.78], [-8.42, 0.83, 38.6], [-6.88, 2.37, 38.62], [-6.88, 2.37, 36.46], [-8.42, 0.83, 36.47], [-8.41, 0.82, 34.31], [-6.88, 2.37, 34.31], [-6.88, 2.37, 32.18], [-8.41, 0.82, 32.15], [-8.44, 0.84, 30.06], [-6.88, 2.37, 30.03], [-6.88, 5.44, 40.68], [-8.42, 3.9, 40.78], [-8.42, 3.91, 38.6], [-6.88, 5.44, 38.62], [-6.88, 5.45, 36.46], [-8.42, 3.9, 36.47], [-8.41, 3.91, 34.31], [-6.88, 5.45, 34.3], [-6.88, 5.46, 32.15], [-8.41, 3.91, 32.15], [-8.39, 3.87, 30.11], [-6.88, 5.43, 29.96]], "relaxed_positions_A": [[-6.93, 2.3, 7.22], [-0.32, 2.31, 7.25], [-8.91, 6.92, 7.25], [-4.61, 4.62, 8.93], [-9.23, 4.62, 8.93], [-6.92, 4.6, 10.58], [-2.31, 4.63, 10.58], [-2.31, 6.92, 12.21], [-2.31, 2.31, 12.21], [0.0, 2.31, 13.84], [0.0, 6.92, 13.84], [0.0, 0.0, 15.47], [0.0, 4.62, 15.47], [-6.92, 4.62, 17.1], [-2.31, 4.62, 17.1], [-2.31, 6.92, 18.73], [-2.31, 2.31, 18.73], [0.0, 2.31, 20.36], [0.0, 6.92, 20.36], [0.0, 0.0, 22.0], [0.0, 4.62, 22.0], [-6.93, 4.62, 23.57], [-2.29, 4.58, 23.66], [-6.91, 2.32, 25.18], [-6.91, 6.93, 25.17], [-9.11, 2.35, 26.96], [-9.15, 7.54, 26.77], [-0.3, 5.0, 27.63], [-2.31, 6.92, 7.22], [-4.94, 6.93, 7.25], [-4.3, 2.31, 7.25], [-9.23, 0.0, 8.93], [-4.62, 0.0, 8.93], [-2.31, 9.22, 10.58], [-6.92, 0.01, 10.58], [-6.92, 2.31, 12.21], [-6.92, 6.92, 12.21], [-4.62, 6.92, 13.84], [-4.62, 2.31, 13.84], [-4.62, 4.62, 15.47], [-4.62, 0.0, 15.47], [-2.31, 0.0, 17.1], [-6.92, 0.0, 17.1], [-6.92, 2.31, 18.73], [-6.92, 6.92, 18.73], [-4.62, 6.92, 20.36], [-4.62, 2.31, 20.36], [-4.62, 4.62, 22.0], [-4.62, 0.0, 22.0], [-2.32, 0.05, 23.65], [-6.91, 0.02, 23.57], [-2.3, 6.93, 25.24], [-2.3, 2.31, 25.39], [-4.68, 6.36, 26.79], [-4.71, 2.31, 26.96], [-4.28, 8.89, 27.63], [-3.8, 8.52, 40.7], [-5.34, 6.98, 40.8], [-5.34, 6.98, 38.62], [-3.81, 8.52, 38.63], [-3.8, 8.52, 36.48], [-5.34, 6.98, 36.48], [-5.34, 6.98, 34.32], [-3.81, 8.51, 34.31], [-3.82, 8.52, 32.18], [-5.34, 6.98, 32.13], [-5.35, 6.96, 30.01], [-3.8, 8.53, 29.94], [-3.8, 2.36, 40.7], [-5.34, 0.82, 40.8], [-5.34, 0.83, 38.62], [-3.81, 2.36, 38.63], [-3.8, 2.37, 36.48], [-5.34, 0.82, 36.48], [-5.35, 0.82, 34.33], [-3.81, 2.36, 34.33], [-3.81, 2.36, 32.2], [-5.34, 0.82, 32.16], [-5.36, 0.86, 30.1], [-3.78, 2.37, 30.08], [-3.8, 5.44, 40.7], [-5.34, 3.9, 40.8], [-5.34, 3.9, 38.62], [-3.81, 5.44, 38.63], [-3.8, 5.44, 36.48], [-5.34, 3.9, 36.48], [-5.35, 3.91, 34.32], [-3.8, 5.44, 34.32], [-3.81, 5.45, 32.17], [-5.34, 3.91, 32.16], [-5.33, 3.89, 30.06], [-3.79, 5.42, 30.02], [-0.73, 8.52, 40.7], [-2.27, 6.98, 40.8], [-2.27, 6.98, 38.62], [-0.73, 8.52, 38.63], [-0.73, 8.52, 36.48], [-2.27, 6.98, 36.48], [-2.27, 6.98, 34.33], [-0.73, 8.51, 34.32], [-0.72, 8.51, 32.17], [-2.27, 6.98, 32.14], [-2.27, 6.98, 30.08], [-0.74, 8.53, 30.02], [-0.73, 2.36, 40.7], [-2.27, 0.82, 40.8], [-2.27, 0.83, 38.62], [-0.73, 2.36, 38.63], [-0.73, 2.37, 36.48], [-2.27, 0.82, 36.48], [-2.27, 0.82, 34.33], [-0.73, 2.36, 34.33], [-0.72, 2.36, 32.2], [-2.27, 0.82, 32.18], [-2.26, 0.84, 30.13], [-0.75, 2.35, 30.08], [-0.73, 5.44, 40.7], [-2.27, 3.9, 40.8], [-2.27, 3.9, 38.62], [-0.73, 5.44, 38.63], [-0.73, 5.44, 36.48], [-2.27, 3.9, 36.48], [-2.27, 3.91, 34.33], [-0.73, 5.44, 34.31], [-0.72, 5.44, 32.18], [-2.26, 3.91, 32.18], [-2.27, 3.88, 30.13], [-0.74, 5.42, 29.94], [-6.88, 8.52, 40.7], [-8.42, 6.98, 40.8], [-8.42, 6.98, 38.62], [-6.88, 8.52, 38.63], [-6.88, 8.52, 36.48], [-8.42, 6.98, 36.48], [-8.42, 6.98, 34.32], [-6.88, 8.51, 34.31], [-6.88, 8.51, 32.16], [-8.42, 6.98, 32.13], [-8.42, 6.99, 30.01], [-6.88, 8.53, 29.96], [-6.88, 2.36, 40.7], [-8.42, 0.82, 40.8], [-8.42, 0.83, 38.62], [-6.88, 2.36, 38.63], [-6.88, 2.37, 36.48], [-8.42, 0.82, 36.48], [-8.42, 0.82, 34.32], [-6.88, 2.36, 34.32], [-6.88, 2.36, 32.19], [-8.42, 0.82, 32.16], [-8.43, 0.84, 30.06], [-6.88, 2.36, 30.03], [-6.88, 5.44, 40.7], [-8.42, 3.9, 40.8], [-8.42, 3.9, 38.62], [-6.88, 5.44, 38.63], [-6.88, 5.44, 36.48], [-8.42, 3.9, 36.48], [-8.42, 3.91, 34.33], [-6.88, 5.44, 34.31], [-6.88, 5.45, 32.16], [-8.42, 3.91, 32.16], [-8.41, 3.87, 30.1], [-6.88, 5.43, 29.97]], "largest_force_eV_per_A": 0.037}, "notes_on_the_results": {"known_limit": "Against measurements of liquid metals on crystals with a gap, this method's works of separation did worse than predicting no change. They are those of ideal, clean faces, and can be many times the measured ones, above all on diamond, SiC and nitrides. Our DFT code often warns that a k-mesh, which is shifted off Γ, lacks the crystal's symmetry. For 107 bulk crystals with that warning, the HSE06 gaps were within 0.1 eV of VASP's. Its effect on the slabs is untested. ", "warnings": ["CdTe's bare levels, and so the dipole, are those of its partly filled plane, and may be far from a real surface's. So may the line-up, where the crystals hardly bond.", "Alone, the slab of CdTe has rearranged, moving an atom of Cd by 1.5 Å. Its bare levels are that slab's, and the work is measured against it."]}, "run_times": ["structure search with the learned potential PET-MAD and D3 (164 atoms): 329 s on 16 vCPUs (AMD EPYC).", "r²SCAN+rVV10 potentials and edges of a bulk crystal in our DFT code (2 atoms): 4 s on 16 vCPUs (AMD EPYC).", "HSE06 band edges of a bulk crystal in our DFT code (2 atoms): 9 s on 16 vCPUs (AMD EPYC).", "r²SCAN+rVV10 relaxation of a slab in our DFT code, 5 runs (56 to 164 atoms): 52 to 459 s each on 16 vCPUs (AMD EPYC).", "r²SCAN+rVV10 single point of a slab in our DFT code, 2 runs (164 atoms): 237 to 282 s each on 60 vCPUs (AMD EPYC).", "r²SCAN+rVV10 single point of a slab in our DFT code, 3 runs (56 to 108 atoms): 105 to 117 s each on 16 vCPUs (AMD EPYC, Intel Xeon)."]}